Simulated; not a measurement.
{"material": "Fddd Sc₂Se₃(001) on F-43m ZnS(110)", "family": "junctions of semiconductors and insulators", "design": {"substrate": "ZnS", "film": "Sc2Se3", "fit": 1}, "method": "One abrupt interface between two stoichiometric slabs in vacuum, at 0 K, with the film strained to the substrate. Each crystal was relaxed beforehand in r²SCAN+rVV10 in VASP. The learned potential PET-MAD ranked its faces and endings, and with D3 chose the arrangement, and but for a ferromagnet set the film's thinning and inner displacements and each slab's far face, which DFT holds as they are. r²SCAN+rVV10 in our DFT code (PAW, 480 eV, dipole correction) relaxed up to 6 Å on each side of the interface, and the same atoms of each slab alone, for up to three pairs of endings. The values are those of the pair with the highest work of separation less what its two cuts cost in the potential. Band edges are those of the unstrained bulk crystals in HSE06, plus any spin–orbit shift from r²SCAN in VASP, lined up by the atoms' potentials in each slab's middle, and followed to the interface along any field there.", "check_against_measurements": {"summary": "The valence offsets were compared with published measurements on 103 pairs, whatever face was measured, and the conduction offsets on 40, many of them derived from measured gaps. They were 0.91 and 0.93 eV off (root mean square). Half of the valence offsets were within 0.38 eV, but 19 missed by over 1 eV, and the worst by 3.9 eV. Sorted afterwards, those with a face that is said to be made neutral by a partly filled plane, or with a warning of a field, did no better than predicting no change, and those with a gap of over 6 eV were about 1.2 eV off. The work and the dipole are unchecked. About a fifth of the library was added after this comparison: most of its magnets, ordered alloys and semimetals, every crystal of over 24 atoms, and those with Pr, Nd or a noble gas.", "properties": {"valence offset": {"bar": "missed, with a mean error in a change of 0.92 eV, against a bar of 0.35 and 1.76 for predicting no change", "least_change_taken_as_resolved": "0.95 eV"}, "conduction offset": {"bar": "missed, with a mean error in a change of 0.70 eV, against a bar of 0.35 and 1.42 for predicting no change", "least_change_taken_as_resolved": "0.95 eV"}}}, "known_limit": "Our DFT code often warns that a k-mesh, which is shifted off Γ, lacks the crystal's symmetry. For 107 bulk crystals with that warning, the HSE06 gaps were within 0.1 eV of VASP's. Its effect on the slabs is untested.", "warnings": ["Nothing tests whether the two crystals would react, or whether this interface could be grown. Other faces, endings or oxygen contents can give very different values."], "substrate": {"formula": "ZnS", "space_group": "F-43m", "lattice_lengths_A": [5.37, 5.37, 5.37], "face": "(110)", "cells_in_the_ending": 1, "outer_planes_before_relaxing": "ZnS, ZnS at 1.9 Å", "hse06_gap_eV": 3.4, "spin_orbit_coupling_included": true, "bare_ionisation_energy_eV": 6.79, "bare_electron_affinity_eV": 3.39}, "film": {"formula": "Sc2Se3", "space_group": "Fddd", "lattice_lengths_A": [7.689, 10.84, 23.003], "face": "(001)", "cells_in_the_ending": 1, "outer_planes_before_relaxing": "ScSe₂, Sc₂Se₂ at 1.9 Å", "hse06_gap_eV": 1.25, "spin_orbit_coupling_included": true, "bare_ionisation_energy_eV": 5.41, "bare_electron_affinity_eV": 4.17}, "fit": "1 cell of Sc₂Se₃(001) on 2 of ZnS(110), with [1-10] along [1-1-2], in 40.8 Å² and 80 atoms; the film is strained by −0.9% and −1.2% in the plane and +0.6% along its normal", "values": {"valence_offset_eV": 0.97, "conduction_offset_eV": -1.19, "work_of_separation_J_per_m2": 1.09, "shortest_distance_across_A": 2.44, "interface_dipole_eV": -0.41, "alignment": "straddling (type I), with the lower conduction edge in Sc₂Se₃ and the higher valence edge in Sc₂Se₃"}, "standard_errors": {}, "definitions": {"valence_offset_eV": "The film's valence edge less the substrate's.", "conduction_offset_eV": "The film's conduction edge less the substrate's.", "work_of_separation_J_per_m2": "The energy to part the interface into two relaxed slabs, with the film still strained.", "shortest_distance_across_A": "The shortest distance between an atom of the substrate and one of the film.", "interface_dipole_eV": "How far joining raises the film's levels against the substrate's, from where a common vacuum level puts them."}, "search": ["the learned potential PET-MAD, with D3's dispersion, relaxed 32 placings, and has a work of separation of 1.15 J/m² for this one", "ZnS ends, before relaxing and in one cell of its face, in ZnS, ZnS at 1.9 Å", "Sc₂Se₃ ends, before relaxing and in one cell of its face, in ScSe₂, Sc₂Se₂ at 1.9 Å"], "other_endings": [], "bonding": "shortest distance across 2.44 Å (Se–Zn, the film's atom first); contacts within 1.17 times their covalent radii and 0.7 Å of both atoms' shortest: Se–Zn 4.9 per nm² at 2.44–2.52 Å, Sc–S 4.9 per nm² at 2.69 Å, Sc–Zn 2.5 per nm² at 2.87 Å", "structure": {"cell_A": [[3.798, 5.37, 0.0], [-3.798, 5.37, 0.0], [0.0, 0.0, 53.76]], "symbols": "Zn S Zn S Zn S Zn S Zn S Zn S Zn S Zn S Zn S Zn S Zn S Zn S Zn S Zn S Zn S Zn S Zn S Zn S Zn S Zn S Sc Se Se Sc Se Se Sc Se Se Sc Sc Se Se Sc Se Se Sc Se Se Sc Sc Se Se Sc Se Se Sc Se Se Sc Sc Se Se Sc Se Se Sc Se Se Sc", "substrate_atoms": 40, "positions_from_the_learned_potential_A": [[1.9, 3.07, 7.26], [-0.0, 9.49, 6.69], [0.0, 10.74, 8.63], [-1.9, 6.71, 8.73], [1.9, 2.7, 10.64], [0.0, 4.05, 10.59], [3.8, 5.37, 12.51], [-1.9, 6.71, 12.51], [1.9, 2.69, 14.41], [-0.0, 9.4, 14.41], [0.0, 0.0, 16.31], [-1.9, 6.71, 16.31], [1.9, 2.69, 18.21], [0.0, 4.03, 18.21], [0.0, 0.02, 20.1], [-1.88, 6.72, 20.12], [-1.82, 8.05, 22.04], [0.0, 3.91, 21.89], [0.01, 0.19, 23.91], [-1.8, 6.77, 23.96], [-1.9, 3.07, 7.26], [-0.0, 4.12, 6.69], [0.0, 5.37, 8.63], [1.9, 6.71, 8.73], [-1.9, 2.7, 10.64], [0.0, 9.42, 10.59], [-0.0, 5.37, 12.51], [1.9, 6.71, 12.51], [1.9, 8.06, 14.41], [-0.0, 4.03, 14.41], [0.0, 5.37, 16.31], [1.9, 6.71, 16.31], [1.9, 8.06, 18.21], [0.0, 9.4, 18.21], [0.0, 5.37, 20.08], [1.88, 6.72, 20.12], [1.82, 8.05, 22.04], [0.0, 9.49, 22.04], [-0.0, 5.3, 23.63], [1.81, 6.77, 23.96], [-1.89, 4.28, 46.69], [-1.88, 6.81, 47.07], [1.9, 7.11, 47.07], [0.01, 1.59, 45.19], [-0.06, 9.63, 45.04], [0.07, 4.28, 45.04], [0.01, 6.96, 45.19], [1.92, 6.98, 43.22], [-1.9, 6.94, 43.22], [-1.89, 4.27, 43.13], [0.01, 1.59, 41.27], [-0.01, 4.27, 41.25], [0.03, 9.65, 41.25], [1.91, 4.27, 39.36], [-1.9, 6.96, 39.34], [1.92, 6.95, 39.34], [-1.89, 4.27, 39.32], [-0.01, 9.65, 37.44], [0.03, 4.27, 37.44], [0.01, 1.59, 37.42], [1.91, 4.27, 35.48], [1.93, 6.95, 35.46], [-1.91, 6.96, 35.46], [0.01, 6.96, 33.57], [0.02, 4.27, 33.56], [0.0, 9.64, 33.56], [0.01, 1.59, 33.54], [-1.87, 6.96, 31.65], [1.89, 6.95, 31.65], [1.91, 4.27, 31.63], [0.01, 6.96, 29.71], [-0.0, 9.63, 29.7], [0.01, 4.28, 29.71], [-1.88, 4.29, 27.8], [1.91, 6.97, 27.82], [-1.9, 6.95, 27.82], [1.88, 4.28, 27.79], [-0.0, 4.23, 25.91], [0.01, 9.59, 25.95], [0.01, 6.96, 25.93]], "relaxed_positions_A": [[1.9, 3.07, 7.26], [-0.0, 9.49, 6.69], [0.0, 10.74, 8.63], [-1.9, 6.71, 8.73], [1.9, 2.7, 10.64], [0.0, 4.05, 10.59], [3.8, 5.37, 12.51], [-1.9, 6.71, 12.51], [1.9, 2.69, 14.41], [0.0, 9.4, 14.41], [0.0, 0.0, 16.31], [-1.9, 6.71, 16.31], [1.9, 2.69, 18.21], [0.0, 4.03, 18.21], [0.0, 0.02, 20.1], [-1.88, 6.72, 20.11], [-1.81, 8.05, 22.04], [0.0, 3.9, 21.89], [0.0, 0.19, 23.92], [-1.8, 6.76, 23.95], [-1.9, 3.07, 7.26], [-0.0, 4.12, 6.69], [0.0, 5.37, 8.63], [1.9, 6.71, 8.73], [-1.9, 2.7, 10.64], [0.0, 9.42, 10.59], [0.0, 5.37, 12.51], [1.9, 6.71, 12.51], [1.9, 8.06, 14.41], [0.0, 4.03, 14.41], [0.0, 5.37, 16.31], [1.9, 6.71, 16.31], [1.9, 8.06, 18.21], [0.0, 9.4, 18.21], [0.0, 5.37, 20.08], [1.88, 6.72, 20.11], [1.81, 8.05, 22.04], [0.0, 9.49, 22.04], [-0.0, 5.29, 23.62], [1.8, 6.76, 23.95], [-1.89, 4.29, 46.72], [-1.89, 6.82, 47.1], [1.9, 7.12, 47.1], [0.0, 1.6, 45.22], [-0.06, 9.64, 45.07], [0.07, 4.29, 45.07], [0.01, 6.97, 45.22], [1.92, 6.99, 43.25], [-1.9, 6.95, 43.25], [-1.89, 4.28, 43.16], [0.01, 1.6, 41.3], [-0.01, 4.28, 41.28], [0.02, 9.66, 41.28], [1.91, 4.28, 39.4], [-1.9, 6.97, 39.38], [1.92, 6.97, 39.38], [-1.89, 4.28, 39.36], [-0.01, 9.66, 37.47], [0.03, 4.28, 37.47], [0.01, 1.6, 37.45], [1.91, 4.29, 35.51], [1.92, 6.97, 35.49], [-1.91, 6.97, 35.49], [0.01, 6.97, 33.61], [0.02, 4.28, 33.59], [-0.0, 9.65, 33.59], [0.01, 1.6, 33.57], [-1.87, 6.98, 31.69], [1.89, 6.96, 31.69], [1.91, 4.28, 31.66], [0.01, 6.98, 29.74], [-0.01, 9.65, 29.71], [0.01, 4.29, 29.72], [-1.88, 4.3, 27.82], [1.9, 6.98, 27.82], [-1.89, 6.96, 27.82], [1.89, 4.3, 27.81], [-0.0, 4.25, 25.92], [0.01, 9.6, 25.96], [0.0, 6.97, 25.94]], "largest_force_eV_per_A": 0.028}, "run_times": ["structure search with the learned potential PET-MAD and D3 (80 atoms): 121 s on 16 vCPUs (AMD EPYC).", "r²SCAN+rVV10 potentials and edges of a bulk crystal in our DFT code, 2 runs (2 to 20 atoms): 4 to 9 s each on 16 vCPUs (AMD EPYC).", "HSE06 band edges of a bulk crystal in our DFT code (2 atoms): 9 s on 16 vCPUs (Intel Xeon).", "HSE06 band edges of a bulk crystal in our DFT code (20 atoms): 35 s on 60 vCPUs (AMD EPYC).", "r²SCAN+rVV10 relaxation of a slab in our DFT code, 3 runs (40 to 80 atoms): 25 to 161 s each on 16 vCPUs (AMD EPYC).", "r²SCAN+rVV10 single point of a slab in our DFT code, 3 runs (40 to 80 atoms): 26 to 221 s each on 16 vCPUs (AMD EPYC, Intel Xeon)."]}